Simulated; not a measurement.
{"material": "P6₃/mmc Ta₂GaC(0001) on Cmc2₁ Bi₂SiO₅(110)", "family": "metals on semiconductors and insulators", "design": {"substrate": "Bi2SiO5", "film": "Ta2GaC", "fit": 1}, "method": "One abrupt interface between two stoichiometric slabs in vacuum, at 0 K, with the film strained to the substrate. Indices are on the axes of each space group's standard setting. Each crystal was relaxed beforehand in r²SCAN+rVV10 in VASP. The learned potential PET-MAD ranked its faces and endings, and with D3 chose the arrangement, and but for magnetic metals and some other magnets set the film's thinning and inner displacements and each slab's far face, which DFT holds as they are. r²SCAN+rVV10 in our DFT code (PAW, 480 eV, dipole correction) relaxed up to 6 Å on each side of the interface, and the same atoms of each slab alone, for up to three pairs of endings. The values are those of the pair with the highest work of separation less the cost of its two cuts, which is the potential's less what the bare slabs gain in DFT. Band edges are those of the unstrained bulk crystals in HSE06, plus any spin–orbit shift, lined up by the atoms' potentials in each slab's middle, and followed to the interface along any field there. The spin–orbit shifts of Bi₂SiO₅ are HSE06's own, on that build. They're how far the whole zone's edges move, against the mean potential, when the coupling is turned on.", "check_against_measurements": {"summary": "The barriers were compared with published measurements on 249 pairs, whatever face was measured and with a pair's two barriers related by its measured gap, and were 0.45 eV off for electrons and 0.53 for holes (root mean square), with the largest misses on wide gaps. Their differences between two substrates under one metal beat predicting none, though for electrons only narrowly without the gaps of over 5 eV, but those between two metals on one substrate didn't: they were 0.44 eV off against 0.38, though 70% of those measured at 0.2 eV or more had the right sign. The works were compared with those of 62 pairs, mostly from liquid drops on ceramics or glass and then raised by 28% (the median by which the solid metals' calculated surface energies exceed their liquids' measured surface tensions), and were 0.76 J/m² too high on average, most of all on nitrides, SiC and diamond, and their differences were worse than predicting none (1.04 against 0.54 J/m²). The dipole is unchecked. Where two metals' barriers were calculated to differ by 0.65 eV or more, the measured difference was typically a third of that, so a ranking of metals is the calculation's, and may not hold in real contacts. The 25 electron barriers that were calculated at 0.6 eV or less, with 1.5 eV or more for holes, were 0.5 eV too low on average. About a fifth of the library was added after this comparison: most of its magnets, ordered alloys and semimetals, every crystal of over 24 atoms, and those with Pr, Nd or a noble gas. Eleven electron barriers with those metals, seven of them Cr's, were then 0.77 eV off, or 0.43 without Cr on BN, which was 2.2 eV too low. Three more were stopped unfinished.", "properties": {"electron barrier": {"bar": "missed, with an error in a change of substrate of 0.63 eV, against a bar of 0.40 and 1.31 for predicting no change", "least_change_taken_as_resolved": "0.65 eV"}, "hole barrier": {"bar": "missed, with an error in a change of substrate of 0.80 eV, against a bar of 0.40 and 1.71 for predicting no change", "least_change_taken_as_resolved": "0.8 eV"}}, "failed": {"a barrier's change between two metals on one substrate": "an error of 0.44 eV, against a bar of 0.40 and 0.38 for predicting no change", "work of separation": "an error in a change of 1.04 J/m², against a bar of 0.45 and 0.54 for predicting no change"}}, "known_limit": "Against measurements of liquid metals on crystals with a gap, this method's works of separation did worse than predicting no change. They are those of ideal, clean faces, and can be many times the measured ones, above all on diamond, SiC and nitrides. Our DFT code often warns that a k-mesh, which is shifted off Γ, lacks the crystal's symmetry. For 107 bulk crystals with that warning, the HSE06 gaps were within 0.1 eV of VASP's. Its effect on the slabs is untested.", "warnings": ["Nothing tests how far the two crystals would react in time, or whether this interface could be grown. Other faces, endings or oxygen contents can give very different values."], "caution": "Some of these results are doubtful; see the notes after them.", "substrate": {"formula": "Bi2SiO5", "space_group": "Cmc2_1", "lattice_lengths_A": [15.134, 5.467, 5.31], "face": "(110)", "cells_in_the_ending": 1, "outer_planes_before_relaxing": "BiO, O₃ at 1.0 Å, Si at 1.4 Å, Bi at 1.7 Å", "on_the_relaxed_bare_face": "each element's outermost atom lies at a depth of 0.0 Å for Bi, 0.5 Å for O and 1.8 Å for Si", "hse06_gap_eV": 3.65, "r2scan_rvv10_gap_without_spin_orbit_coupling_eV": 3.26, "spin_orbit_coupling_included": true, "bare_ionisation_energy_eV": 5.96, "bare_electron_affinity_eV": 2.31}, "film": {"formula": "Ta2GaC", "space_group": "P6_3/mmc", "lattice_lengths_A": [3.097, 3.097, 13.534], "face": "(0001)", "cells_in_the_ending": 1, "outer_planes_before_relaxing": "Ta, C at 1.2 Å, Ta at 2.5 Å", "on_the_relaxed_bare_face": "each element's outermost atom lies at a depth of 0.0 Å for Ta, 1.2 Å for C and 4.5 Å for Ga", "note": "The lattice lengths are the unstrained crystal's, and the bare levels the strained film's.", "bare_work_function_eV": 5.0}, "fit": "10 cells of Ta₂GaC(0001) on 2 of Bi₂SiO₅(110), with [1-100] along [001], in 85.4 Å² and 208 atoms; the film is strained by +3.9% and −1.0% in the plane and −1.4% along its normal", "values": {"electron_barrier_eV": 0.87, "hole_barrier_eV": 2.78, "work_of_separation_J_per_m2": 3.32, "shortest_distance_across_A": 2.05, "interface_dipole_eV": 1.81}, "standard_errors": {}, "definitions": {"electron_barrier_eV": "The substrate's conduction edge less the Fermi level.", "hole_barrier_eV": "The Fermi level less the substrate's valence edge.", "work_of_separation_J_per_m2": "The energy to part the interface into two relaxed slabs, with the film still strained.", "shortest_distance_across_A": "The shortest distance between an atom of the substrate and one of the film.", "interface_dipole_eV": "How far joining raises the film's levels against the substrate's, from where a common vacuum level puts them."}, "search": ["the learned potential PET-MAD, with D3's dispersion, relaxed 32 placings of 2 pairs of endings, and has a work of separation of 3.52 J/m² for this one", "Bi₂SiO₅ ends, before relaxing and in one cell of its face, in BiO, O₃ at 1.0 Å, Si at 1.4 Å, Bi at 1.7 Å", "Ta₂GaC ends, before relaxing and in one cell of its face, in Ta, C at 1.2 Å, Ta at 2.5 Å"], "other_endings": [], "bonding": "shortest distance across 2.05 Å (Ta–O, the film's atom first); contacts within 1.17 times their covalent radii and 0.7 Å of both atoms' shortest: Ta–O 18.7 per nm² at 2.05–2.37 Å, Ta–Bi 5.9 per nm² at 2.79–2.98 Å", "structure": {"cell_A": [[5.31, 0.0, 0.0], [0.0, 16.092, 0.0], [0.0, 0.0, 48.0]], "symbols": "Bi O O O O Si Bi O O Bi Si O O O O Bi Bi O O O O Si Bi O O Bi Si O O O O Bi Bi O O O O Si Bi O O Bi Si O O O O Bi Bi O O O O Si Bi O O Bi Si O O O O Bi Bi O O O O Si Bi O O Bi Si O O O O Bi Bi O O O O Si Bi O O Bi Si O O O O Bi Bi O O O O Si Bi O O Bi Si O O O O Bi Bi O O O O Si Bi O O Bi Si O O O O Bi Ga Ta C Ta Ga Ta C Ta Ga Ta C Ta Ga Ta C Ta Ga Ta C Ta Ga Ta C Ta Ga Ta C Ta Ga Ta C Ta Ga Ta C Ta Ga Ta C Ta Ga Ta C Ta Ga Ta C Ta Ga Ta C Ta Ga Ta C Ta Ga Ta C Ta Ga Ta C Ta Ga Ta C Ta Ga Ta C Ta Ga Ta C Ta Ga Ta C Ta", "substrate_atoms": 128, "positions_from_the_learned_potential_A": [[4.85, 4.35, 7.3], [3.32, 5.76, 7.79], [3.7, 2.76, 7.89], [0.66, 3.65, 8.9], [3.2, 0.24, 8.92], [3.05, 6.72, 9.07], [5.04, 1.54, 9.09], [1.51, 6.43, 9.63], [4.14, 6.16, 10.19], [2.44, 3.78, 10.41], [0.35, 6.21, 10.81], [0.7, 4.8, 11.48], [4.1, 2.15, 10.9], [1.43, 2.04, 11.09], [0.42, 7.44, 11.83], [2.65, 0.34, 11.97], [5.3, 2.79, 12.65], [3.05, 3.94, 12.72], [4.11, 1.1, 13.53], [1.45, 1.06, 13.63], [3.05, 6.56, 13.67], [2.94, 4.98, 13.95], [0.02, 7.51, 14.29], [1.52, 4.69, 14.75], [4.18, 4.6, 14.99], [2.68, 1.78, 15.46], [0.28, 4.31, 15.79], [0.39, 2.73, 16.08], [4.11, 0.18, 16.11], [1.45, 0.14, 16.21], [0.39, 5.34, 17.02], [2.68, 6.47, 17.15], [0.02, 0.96, 17.73], [3.05, 2.09, 17.86], [4.11, 7.29, 18.68], [1.45, 7.25, 18.77], [3.05, 4.7, 18.81], [2.94, 3.12, 19.09], [0.02, 5.65, 19.43], [1.52, 2.83, 19.89], [4.18, 2.74, 20.13], [2.68, 7.97, 20.6], [0.28, 2.45, 20.93], [0.39, 0.87, 21.22], [4.11, 6.37, 21.25], [1.45, 6.33, 21.35], [0.32, 3.45, 22.2], [2.66, 4.7, 22.32], [0.04, 7.1, 22.9], [2.4, 0.15, 23.32], [4.05, 5.46, 23.82], [1.36, 5.35, 23.88], [2.9, 2.77, 23.95], [2.66, 1.26, 24.43], [5.27, 3.86, 24.35], [1.32, 1.34, 25.55], [4.0, 0.84, 25.34], [3.6, 6.98, 27.16], [5.24, 0.89, 26.37], [0.6, 7.48, 27.07], [4.36, 4.08, 28.5], [1.73, 5.47, 28.41], [4.94, 1.78, 27.71], [2.12, 3.41, 26.92], [4.85, 12.39, 7.3], [3.32, 13.81, 7.79], [3.7, 10.8, 7.89], [0.66, 11.7, 8.9], [3.2, 8.29, 8.92], [3.05, 14.76, 9.07], [5.04, 9.58, 9.09], [1.51, 14.47, 9.63], [4.14, 14.21, 10.19], [2.44, 11.82, 10.41], [0.35, 14.25, 10.81], [0.7, 12.84, 11.48], [4.1, 10.19, 10.9], [1.43, 10.09, 11.09], [0.42, 15.49, 11.83], [2.65, 8.38, 11.97], [5.3, 10.83, 12.65], [3.05, 11.99, 12.72], [4.11, 9.14, 13.53], [1.45, 9.11, 13.63], [3.05, 14.6, 13.67], [2.94, 13.02, 13.95], [0.02, 15.55, 14.29], [1.52, 12.73, 14.75], [4.18, 12.64, 14.99], [2.68, 9.83, 15.46], [0.28, 12.36, 15.79], [0.39, 10.78, 16.08], [4.11, 8.23, 16.11], [1.45, 8.19, 16.21], [0.39, 13.39, 17.02], [2.68, 14.52, 17.15], [0.02, 9.0, 17.73], [3.05, 10.13, 17.86], [4.11, 15.33, 18.68], [1.45, 15.3, 18.77], [3.05, 12.74, 18.81], [2.94, 11.16, 19.09], [0.02, 13.7, 19.43], [1.52, 10.88, 19.89], [4.18, 10.79, 20.13], [2.68, 16.01, 20.6], [0.28, 10.5, 20.93], [0.39, 8.92, 21.22], [4.11, 14.41, 21.25], [1.45, 14.38, 21.35], [0.37, 11.5, 22.2], [2.8, 12.78, 22.29], [0.22, 15.15, 22.97], [3.2, 8.24, 22.98], [4.17, 13.44, 23.84], [1.46, 13.47, 23.82], [3.31, 10.8, 23.91], [3.25, 9.23, 24.22], [0.11, 11.87, 24.32], [1.96, 8.87, 25.19], [4.67, 8.86, 25.09], [2.25, 14.57, 27.06], [0.65, 8.81, 26.13], [0.29, 15.64, 27.21], [4.34, 13.52, 28.47], [1.7, 11.98, 28.5], [0.59, 10.09, 27.14], [3.57, 10.53, 27.27], [1.69, 2.31, 40.7], [0.8, 3.92, 38.6], [5.24, 2.31, 37.38], [1.71, 2.31, 36.15], [0.88, 3.91, 34.02], [1.71, 2.27, 31.83], [5.25, 2.24, 30.58], [0.82, 3.94, 29.52], [1.69, 5.52, 40.7], [0.8, 7.13, 38.6], [5.24, 5.52, 37.38], [1.71, 5.53, 36.15], [0.88, 7.13, 34.02], [1.72, 5.51, 31.93], [5.3, 5.58, 30.73], [0.79, 7.17, 29.29], [4.34, 3.91, 40.7], [3.46, 5.52, 38.6], [2.59, 3.92, 37.38], [4.36, 3.92, 36.15], [3.54, 5.52, 34.02], [4.39, 3.87, 31.9], [2.63, 3.85, 30.71], [3.48, 5.54, 29.62], [1.69, 8.74, 40.7], [0.8, 10.35, 38.6], [5.24, 8.74, 37.38], [1.71, 8.74, 36.15], [0.88, 10.35, 34.02], [1.64, 8.74, 31.88], [5.19, 8.73, 30.64], [0.78, 10.32, 29.34], [4.34, 7.13, 40.7], [3.46, 8.74, 38.6], [2.59, 7.13, 37.38], [4.36, 7.13, 36.15], [3.54, 8.74, 34.02], [4.36, 7.14, 31.89], [2.5, 7.15, 30.73], [3.39, 8.73, 29.54], [1.69, 11.96, 40.7], [0.8, 13.57, 38.6], [5.24, 11.96, 37.38], [1.71, 11.96, 36.15], [0.88, 13.57, 34.02], [1.71, 11.97, 31.95], [5.28, 11.92, 30.75], [0.79, 13.53, 29.5], [4.34, 10.35, 40.7], [3.46, 11.96, 38.6], [2.59, 10.35, 37.38], [4.36, 10.35, 36.15], [3.54, 11.96, 34.02], [4.35, 10.33, 31.89], [2.51, 10.34, 30.73], [3.46, 12.0, 29.65], [1.69, 15.18, 40.7], [0.8, 0.7, 38.6], [5.24, 15.18, 37.38], [1.71, 15.18, 36.15], [0.88, 0.7, 34.02], [1.69, 15.24, 31.9], [5.26, 15.23, 30.65], [0.78, 0.61, 29.23], [4.34, 13.57, 40.7], [3.46, 15.18, 38.6], [2.59, 13.57, 37.38], [4.36, 13.57, 36.15], [3.54, 15.18, 34.02], [4.4, 13.6, 31.94], [2.58, 13.62, 30.79], [3.42, 15.13, 29.55], [4.34, 0.7, 40.7], [3.46, 2.31, 38.6], [2.59, 0.7, 37.38], [4.36, 0.7, 36.15], [3.54, 2.31, 34.02], [4.34, 0.72, 31.82], [2.51, 0.72, 30.57], [3.51, 2.32, 29.28]], "relaxed_positions_A": [[4.85, 4.35, 7.3], [3.32, 5.76, 7.79], [3.7, 2.76, 7.89], [0.66, 3.65, 8.9], [3.2, 0.24, 8.92], [3.05, 6.72, 9.07], [5.04, 1.54, 9.09], [1.51, 6.43, 9.63], [4.14, 6.16, 10.19], [2.44, 3.78, 10.41], [0.35, 6.21, 10.81], [0.7, 4.8, 11.48], [4.1, 2.15, 10.9], [1.43, 2.04, 11.09], [0.42, 7.44, 11.83], [2.65, 0.34, 11.97], [5.3, 2.79, 12.65], [3.05, 3.94, 12.72], [4.11, 1.1, 13.53], [1.45, 1.06, 13.63], [3.05, 6.56, 13.67], [2.94, 4.98, 13.95], [0.02, 7.51, 14.29], [1.52, 4.69, 14.75], [4.18, 4.6, 14.99], [2.68, 1.78, 15.46], [0.28, 4.31, 15.79], [0.39, 2.73, 16.08], [4.11, 0.18, 16.11], [1.45, 0.14, 16.21], [0.39, 5.34, 17.02], [2.68, 6.47, 17.15], [0.02, 0.96, 17.73], [3.05, 2.09, 17.86], [4.11, 7.29, 18.68], [1.45, 7.25, 18.77], [3.05, 4.7, 18.81], [2.94, 3.12, 19.09], [0.02, 5.65, 19.43], [1.52, 2.83, 19.89], [4.18, 2.74, 20.13], [2.68, 7.97, 20.6], [0.28, 2.45, 20.93], [0.39, 0.87, 21.22], [4.11, 6.37, 21.25], [1.45, 6.33, 21.35], [0.29, 3.48, 22.17], [2.81, 4.71, 22.31], [0.09, 7.1, 22.93], [2.77, 0.13, 23.03], [4.22, 5.37, 23.79], [1.52, 5.39, 23.89], [2.58, 2.73, 23.9], [2.67, 1.16, 24.25], [5.59, 3.81, 24.32], [1.29, 0.8, 25.15], [3.98, 0.88, 25.24], [3.47, 7.02, 27.16], [5.3, 0.79, 26.16], [0.46, 7.56, 27.09], [4.19, 4.05, 28.42], [1.58, 5.64, 28.42], [5.48, 1.94, 27.3], [2.15, 3.09, 27.09], [4.85, 12.39, 7.3], [3.32, 13.81, 7.79], [3.7, 10.8, 7.89], [0.66, 11.7, 8.9], [3.2, 8.29, 8.92], [3.05, 14.76, 9.07], [5.04, 9.58, 9.09], [1.51, 14.47, 9.63], [4.14, 14.21, 10.19], [2.44, 11.82, 10.41], [0.35, 14.25, 10.81], [0.7, 12.84, 11.48], [4.1, 10.19, 10.9], [1.43, 10.09, 11.09], [0.42, 15.49, 11.83], [2.65, 8.38, 11.97], [5.3, 10.83, 12.65], [3.05, 11.99, 12.72], [4.11, 9.14, 13.53], [1.45, 9.11, 13.63], [3.05, 14.6, 13.67], [2.94, 13.02, 13.95], [0.02, 15.55, 14.29], [1.52, 12.73, 14.75], [4.18, 12.64, 14.99], [2.68, 9.83, 15.46], [0.28, 12.36, 15.79], [0.39, 10.78, 16.08], [4.11, 8.23, 16.11], [1.45, 8.19, 16.21], [0.39, 13.39, 17.02], [2.68, 14.52, 17.15], [0.02, 9.0, 17.73], [3.05, 10.13, 17.86], [4.11, 15.33, 18.68], [1.45, 15.3, 18.77], [3.05, 12.74, 18.81], [2.94, 11.16, 19.09], [0.02, 13.7, 19.43], [1.52, 10.88, 19.89], [4.18, 10.79, 20.13], [2.68, 16.01, 20.6], [0.28, 10.5, 20.93], [0.39, 8.92, 21.22], [4.11, 14.41, 21.25], [1.45, 14.38, 21.35], [0.37, 11.5, 22.2], [2.74, 12.77, 22.31], [0.11, 15.14, 22.92], [3.13, 8.21, 23.0], [4.13, 13.46, 23.83], [1.42, 13.46, 23.84], [3.23, 10.8, 23.86], [3.16, 9.24, 24.22], [0.06, 11.88, 24.34], [1.85, 8.93, 25.18], [4.57, 8.9, 25.1], [2.16, 14.63, 27.01], [0.55, 8.88, 26.14], [0.11, 15.64, 27.2], [4.17, 13.65, 28.43], [1.57, 12.07, 28.43], [0.47, 10.16, 27.14], [3.46, 10.66, 27.24], [1.54, 2.41, 40.7], [0.65, 4.02, 38.6], [5.09, 2.41, 37.38], [1.56, 2.41, 36.15], [0.73, 4.02, 34.03], [1.57, 2.37, 31.87], [5.14, 2.37, 30.62], [0.66, 4.08, 29.5], [1.54, 5.63, 40.7], [0.65, 7.24, 38.6], [5.09, 5.63, 37.38], [1.56, 5.63, 36.15], [0.73, 7.24, 34.03], [1.58, 5.63, 31.92], [5.16, 5.7, 30.69], [0.71, 7.27, 29.31], [4.19, 4.02, 40.7], [3.31, 5.63, 38.6], [2.44, 4.02, 37.38], [4.21, 4.02, 36.15], [3.39, 5.63, 34.03], [4.26, 4.0, 31.91], [2.46, 3.95, 30.73], [3.33, 5.57, 29.61], [1.54, 8.85, 40.7], [0.65, 10.46, 38.6], [5.09, 8.85, 37.38], [1.56, 8.85, 36.15], [0.73, 10.46, 34.03], [1.53, 8.84, 31.87], [5.08, 8.85, 30.63], [0.7, 10.43, 29.33], [4.19, 7.24, 40.7], [3.31, 8.85, 38.6], [2.44, 7.24, 37.38], [4.21, 7.24, 36.15], [3.39, 8.85, 34.03], [4.23, 7.25, 31.87], [2.39, 7.25, 30.7], [3.26, 8.84, 29.51], [1.54, 12.07, 40.7], [0.65, 13.68, 38.6], [5.09, 12.07, 37.38], [1.56, 12.07, 36.15], [0.73, 13.68, 34.03], [1.57, 12.07, 31.92], [5.16, 12.01, 30.7], [0.65, 13.63, 29.5], [4.19, 10.46, 40.7], [3.31, 12.07, 38.6], [2.44, 10.46, 37.38], [4.21, 10.46, 36.15], [3.39, 12.07, 34.03], [4.23, 10.45, 31.88], [2.39, 10.44, 30.71], [3.32, 12.14, 29.64], [1.54, 15.28, 40.7], [0.65, 0.8, 38.6], [5.09, 15.29, 37.38], [1.56, 15.29, 36.15], [0.73, 0.8, 34.03], [1.57, 15.33, 31.87], [5.13, 15.32, 30.63], [0.61, 0.78, 29.16], [4.19, 13.68, 40.7], [3.31, 15.29, 38.6], [2.44, 13.68, 37.38], [4.21, 13.68, 36.15], [3.39, 15.28, 34.03], [4.26, 13.7, 31.91], [2.45, 13.75, 30.74], [3.32, 15.3, 29.5], [4.19, 0.8, 40.7], [3.31, 2.41, 38.6], [2.44, 0.8, 37.38], [4.21, 0.8, 36.15], [3.39, 2.41, 34.03], [4.25, 0.81, 31.83], [2.38, 0.81, 30.61], [3.35, 2.39, 29.5]], "largest_force_eV_per_A": 0.054}, "notes_on_the_results": {"warnings": ["The joined cell has rearranged, moving an atom of O in Bi₂SiO₅ by 2.3 Å, and another search could end elsewhere.", "The crystals have begun to react or mix, and the values include that. These atoms have lost at least half of their shortest bonds to their own crystal, and are bonded to the other: 2 Bi of Bi₂SiO₅ (from O to Ta) and 4 O of Bi₂SiO₅ (from Bi to Ta).", "The comparison with measurements had no search of the whole zone, and took every spin–orbit shift from r²SCAN, so it doesn't test how the edges of Bi₂SiO₅ are found here."]}, "run_times": ["structure search with the learned potential PET-MAD and D3 (208 atoms): 695 s on 16 vCPUs (AMD EPYC).", "r²SCAN+rVV10 potentials and edges of a bulk crystal in our DFT code (16 atoms): 6 s on 16 vCPUs (AMD EPYC).", "HSE06 band edges of a bulk crystal in our DFT code (16 atoms): 21 s on 16 vCPUs (AMD EPYC).", "r²SCAN+rVV10 relaxation of a slab in our DFT code, 3 runs (80 to 208 atoms): 197 to 3,396 s each on 16 vCPUs (Intel Xeon).", "r²SCAN+rVV10 single point of a slab in our DFT code (208 atoms): 188 s on 60 vCPUs (Intel Xeon).", "r²SCAN+rVV10 single point of a slab in our DFT code, 2 runs (80 to 128 atoms): 113 to 189 s each on 16 vCPUs (Intel Xeon).", "HSE06 band edges of Bi₂SiO₅, at listed points and over the zone, in our DFT code (16 atoms): 19 s on 16 vCPUs (AMD EPYC).", "HSE06 band edges of Bi₂SiO₅ over the zone, without and with spin–orbit coupling, each started from r²SCAN, in our DFT code (16 atoms): 125 s on 16 vCPUs (Intel Xeon)."]}